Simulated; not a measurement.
{"formula": "BaSn4(PO4)6", "space_group": "R-3", "property": "lattice thermal conductivity", "of": {"temperature_K": 300}, "method": {"name": "the phonons' Boltzmann equation with three-phonon, four-phonon and isotope scattering, and wave-like tunnelling between branches, on forces from r²SCAN", "program": "The DFT code, phono3py 4.13 and FourPhonon 1.3, with our own scripts for the force constants", "known_error": "Our test against measurement left out runs that failed such a check."}, "notes": ["The crystal is taken as perfectly ordered, and any mixing of its elements on one kind of site, as in a solid solution, would usually lower the conductivity, and greatly if their masses differ widely.", "An element's sites are numbered in the order in which the structure lists them.", "Wavevectors q are in the reciprocal axes of the conventional cell.", "The values leave out spin–orbit coupling.", "The remaining notes are on the crystal's structure and ground state.", "The gap in r²SCAN is typically 20 to 30% too narrow, by our tests."], "caution": "Some of these results are doubtful; see the notes after them.", "structure": {"cell": {"a": 8.311, "c": 23.826}, "sites": [["Ba", "3a", 0, 0, 0], ["Sn", "6c", 0, 0, 0.1493], ["Sn", "6c", 0, 0, 0.3469], ["P", "18f", 0.002, 0.2904, 0.2506], ["O", "18f", 0.0224, 0.2112, 0.1953], ["O", "18f", 0.035, 0.8319, 0.0925], ["O", "18f", 0.0827, 0.859, 0.397], ["O", "18f", 0.0913, 0.8575, 0.7026]], "relaxed_in": "r²SCAN", "starting_structure": "a guess, made by putting other elements into another crystal's structure, and relaxing or resizing it with learned potentials"}, "values": {"conductivity_W_per_m_K": null}, "ground_state": {"method": "r²SCAN", "program": "dft", "energy_above_hull_meV_per_atom": 0, "magnetic_order": "none"}, "notes_on_the_results": {"notes": ["The conductivity isn't settled, since the mesh of phonons is too coarse for it.", "The solution itself came to 1.87 W/(m K), as a mean over directions. That and the figures below may be far off, and count as no values. The force constants were fitted to the forces in 48 randomly displaced supercells, with Born charges found by perturbation theory with r²SCAN.", "By direction, the solution came to 1.90 W/(m K) in the plane of a and b, and 1.80 along c. These values by direction aren't settled, since the mesh of phonons is too coarse for them.", "The heat capacity is 1.99 MJ/(m³ K). In displacements as large as classical thermal motion's, the cubic forces are 13% of the harmonic ones. The strongest bonds set that figure, which says little of a loosely held atom. Over all the modes, most of which carry little heat, the phonons' widths are on average 2.6% of their frequencies. Four-phonon collisions make 24% of the scattering of those that carry the heat.", "Half of the heat is carried by phonons below 45 cm⁻¹, and nine tenths below 176, in a spectrum that reaches 1263 and whose widest gap runs from 655 to 971. Half is carried by free paths of over 30 nm, in modes that hold 0.32% of the heat capacity. Half is carried by phonons that are faster than 2.9 km/s, and half by those that live longer than 6.6 ps. These medians follow whichever modes still carry the heat, so more scattering can raise them.", "By frequency, in steps of 50 cm⁻¹ from zero, the shares of the heat are 53, 25, 9, 5, 2 and 1%, with 4% above 300. By branch, counted from the lowest at each wavevector, the first 6 carry 21, 20, 22, 6, 7 and 1%, and the other 99 together 24%.", "These are the 8 modes with the largest shares of the heat on this mesh of 225 wavevectors, each with its number of equivalent wavevectors, its frequency, speed and lifetime, and their joint share: branch 1 at q = (1/5, 0, 0), ×6, 30 cm⁻¹, 3.0 km/s, 31 ps, 9.6%; branch 2 at q = (0, 1/5, 1/3), ×6, 33 cm⁻¹, 3.1 km/s, 28 ps, 7.1%; branch 3 at q = (0, 0, 1/3), ×2, 30 cm⁻¹, 6.4 km/s, 32 ps, 6.4%; branch 2 at q = (1/5, 0, 0), ×6, 35 cm⁻¹, 3.6 km/s, 14 ps, 6.2%; branch 3 at q = (1/5, 0, 0), ×6, 45 cm⁻¹, 3.8 km/s, 11 ps, 5.4%; branch 1 at q = (0, 1/5, 1/3), ×6, 32 cm⁻¹, 2.9 km/s, 20 ps, 4.5%; branch 2 at q = (1/5, 0, 1/3), ×6, 35 cm⁻¹, 2.8 km/s, 20 ps, 4.2%; branch 1 at q = (1/5, 0, 1/3), ×6, 34 cm⁻¹, 2.8 km/s, 16 ps, 3.5%. The modes nearest Γ also stand for the longer waves that the mesh misses, so their shares, and those of the lowest frequencies, depend on the mesh. The four-phonon rates are sampled at random, so the lifetime and share of a mode that is scattered mostly that way can be far off.", "It would be 33% higher without four-phonon scattering, the same with one isotope of each element, and the same by relaxation times. Tunnelling between modes gives 21% of it, or 0.40 W/(m K), which is left out of the shares of the heat above. Our own correction for the longest sound waves, which phono3py's mesh samples poorly, gives 14% of the conductivity. In grains of 100 nm, whose walls scatter every phonon, it is 1.46 W/(m K), or 78% as much. That includes 0.40 W/(m K) of tunnelling, which was calculated again with the walls' scattering added to the modes' widths. Of the heat in those grains, tunnelling aside, half is carried below 64 cm⁻¹ and nine tenths below 204, and the lowest three branches carry 50%. Tunnelling isn't calculated again for the mean values without four-phonon scattering and with one isotope of each element, but is held at 0.40 W/(m K).", "By the fitted force constants, the lowest optical mode at Γ is 59 cm⁻¹, moving the atoms mostly perpendicular to c, with 78% of its kinetic energy on Ba and 10% on O; and the lowest mode of the waves that double the cell, at q = (1/2, 0, 1/2), is 40 cm⁻¹, moving the atoms mostly perpendicular to c, with 60% of its kinetic energy on Ba, 23% on O (11% on O1) and 10% on Sn. A mode can be low because its atoms are heavy, so these shares needn't show which atom is held most loosely.", "A separate calculation of its harmonic spectrum, by frozen waves, found no imaginary mode at its own wavevectors."]}, "run_times": {"this_property": ["Drawing of randomly displaced supercells: 5 s on 4 vCPUs (AMD EPYC).", "r²SCAN single point, 52 runs: from 8 s (105 atoms, 2 k-points) to 33 s (175 atoms, 4 k-points) on 16 vCPUs, summing to 15 min.", "r²SCAN DFPT permittivity and Born charges with their ground state (35 atoms, 25 k-points, further k-points of its own for the field's response): 25 s on 16 vCPUs (AMD EPYC).", "phono3py and FourPhonon, phonon Boltzmann transport with three-phonon scattering and randomly sampled four-phonon processes, after a fit of force constants to given forces (35 atoms, 225 three-phonon q-points): 9.3 min on 16 vCPUs (AMD EPYC).", "Together these used 6.7 vCPU-hours."]}}